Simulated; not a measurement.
{"formula": "V5FeSi2", "space_group": "P-4m2", "property": "altermagnetism and spin splitting", "method": {"name": "r²SCAN", "program": "dft", "known_error": "Its classing of a given order agreed with a second analysis for all 137 antiferromagnets in our tests, so it is as sure as the calculated order and structure."}, "notes": ["The remaining notes are on the crystal's structure and ground state.", "r²SCAN can give a metal moments that are too large, or that the real one lacks, and can choose the wrong order."], "values": {"is_altermagnet": false, "largest_spin_moment_within_a_sphere_μB": 1.25}, "structure": {"cell": {"a": 4.609, "c": 4.635}, "sites": [["V", "1a", 0, 0, 0], ["V", "4k", 0.2503, 0.5, 0.2488], ["Fe", "1d", 0, 0, 0.5], ["Si", "2g", 0, 0.5, 0.7523]], "relaxed_in": "r²SCAN", "starting_structure": "a guess, made by putting other elements into another crystal's structure, and relaxing or resizing it with learned potentials"}, "ground_state": {"method": "r²SCAN", "program": "dft", "energy_above_hull_meV_per_atom": 0, "magnetic_order": "antiferromagnetic"}, "notes_on_the_results": {"notes": ["In the calculated order, spins are parallel out to 4.61 Å, and opposed in all of the Fe–Fe pairs at 4.63 Å and in none at 6.52 Å. The real crystal's pattern can be another.", "It isn't an altermagnet, since a translation takes one spin's atoms to the other's, which makes the two spins' bands the same at every k-point. None of the orders that were searched is one."]}}